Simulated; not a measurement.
{"property": "ideal shear strength", "host": "GaN", "host_structure": "wurtzite", "load": "shear on (1 0 -1 0) along [-1 2 -1 0]", "guest": "Sc on 1 of 6 Ga sites", "cell": "Ga5ScN6", "series": ["The ideal strength of wurtzite GaN in shear on (1 0 -1 0) along [-1 2 -1 0], with a guest on 1 of 6 Ga sites", "The ideal strength of wurtzite GaN in shear on (1 0 -1 0) along [-1 2 -1 0], by its share of Sc on Ga sites"], "definition": "The crystal's (1 0 -1 0) planes, whose normal is z, are sheared evenly towards [-1 2 -1 0], which is x, with its atoms and the other five stresses relaxed. The guests form an ordered, neutral superlattice, whether or not so much would dissolve. Its planes of guests can set the peak, so a random solution's strength may be quite different. The ideal strength is the first peak of the true stress against the engineering strain, along a path that keeps the cell's periodicity and the symmetry that the load leaves. It is an upper bound for a crystal with no defects, and real ones usually fail far below it.", "method": "r²SCAN, PBEsol and RPBE each relaxed the crystal and followed its own path, in VASP 6.6.1 (a patched build), in a cell of 12 atoms with 729 k-points and Gaussian smearing of 0.1 eV. All values are from plane waves to 600 eV and the PAW datasets Ga_h, Sc_sv_GW and N_GW_new. Stresses were corrected for the basis's Pulay stress. An optimiser of ours relaxed whatever the load's symmetry leaves free, until what was left should change the stress by about 1% or 0.02 GPa, though a point, even the peak, can be some 6% high where the crystal is about to give way. The highest point was then nudged, within that symmetry, and relaxed again more tightly. A fall of under 2% or 0.1 GPa isn't counted as a peak. The peak is the highest calculated point, so its strain can be off by half a step, and its stress can be about 2% low. HSE06 is a single point at r²SCAN's peak, on 24 k-points. Its stress is the slope of its energy along that path, with r²SCAN's change to the finer mesh added, so it only estimates its own peak. The runs had no spin. With no load, the cell was also relaxed from a shake, which found nothing over 0.015 eV lower. It was then relaxed with each unlike bond of the guest pulled open by 1 Å, which found nothing over 0.01 eV lower. The pure host's path, on its own usual k-mesh, was tested near its highest stress, and further back if it was unstable there. The test took the phonons by finite displacements (Phonopy), at the 8 wavevectors of a supercell of 32 atoms with 64 k-points, and long waves in every direction from the elastic constants under that stress. It misses instabilities at other wavevectors, and any that has healed by that strain. Wavevectors are in the conventional cell's reciprocal vectors. Gaps are those on the k-mesh. There is no spin–orbit coupling, zero-point motion or temperature.", "known_errors": "Values of this sort haven't been checked against measurements. In a sample of cases, a finer k-mesh with less smearing moved most peaks by under 1%, but several metals' by up to 7%. Where a curve pauses, the mesh can also decide whether that pause counts as the first peak, and so change the value severalfold. Single points in a second code, our DFT code, on the same structures gave most peak stresses within 2%, and all over 1 GPa within 6%. Where PBEsol's peak was estimated in the same way as HSE06's, as a test, it missed that functional's own by 1% at the median, but by over 10% in a few cases. ", "peak_stress_GPa": {"r2SCAN": 14.7, "PBEsol": 13.4, "RPBE": 13.7, "HSE06": 15.0}, "agreement": "The methods span 1.6 GPa, or 11% of their mean size.", "strain_at_the_peak_percent": {"r2SCAN": 26.3, "PBEsol": 24.5, "RPBE": 28.0}, "how_the_path_ends": {"r2SCAN, PBEsol and RPBE": "The stress passes through a smooth peak."}, "earlier_instability": "Whether a distortion that the path forbids sets in earlier wasn't tested. In r²SCAN, in the pure host, no tested phonon or long wave is clearly unstable at a strain of 24.5%, where the stress is 98% of its highest.", "pure_host_peak_stress_on_the_same_k_points_GPa": {"r2SCAN": 20.7, "PBEsol": 19.2, "RPBE": 18.6}, "change_from_the_pure_host_percent": {"r2SCAN": -28.9, "PBEsol": -30.1, "RPBE": -26.3}, "agreement_on_the_change": "The methods agree on the sign. They span 3.8 percentage points, or 13% of their mean size.", "unstrained_crystal": {"space_group": "P31m (157)", "conventional_cell_to_which_the_indices_refer_as_a_mean_over_the_supercell": {"r2SCAN": {"a_ang": 3.246, "c_ang": 5.209, "gamma": 120.0}, "PBEsol": {"a_ang": 3.242, "c_ang": 5.203, "gamma": 120.0}, "RPBE": {"a_ang": 3.3, "c_ang": 5.305, "gamma": 120.0}}, "volume_that_the_guest_adds_good_to_about_1_r2SCAN_ang3": 5.6, "structure_r2SCAN": {"cell_ang": [[0.0, 5.209, 0.0], [-4.869, 0.0, 2.811], [0.0, 0.0, 5.622]], "atoms_ang": ["Ga -0.031 2.608 1.892", "N -3.246 2.077 3.748", "N -0.097 4.555 1.930", "Ga 0.000 -0.007 3.748", "Ga -1.592 2.608 4.703", "N 0.000 1.955 3.748", "N -1.526 4.555 4.741", "Ga -1.623 -0.007 0.937", "Ga -3.246 2.608 1.839", "N -1.623 1.955 0.937", "N -3.246 4.555 1.762", "Sc -3.246 -0.048 3.748"]}}, "path_r2SCAN": {"columns": ["strain_percent", "stress_GPa", "energy_meV_per_atom", "volume_change_percent", "strain_along_z_percent", "the_Ga–N_bond_that_stretches_most_ang", "gap_eV"], "rows": ["0.0 | 0.0 | 0.0 | 0.0 | 0.0 | 1.982 | 2.73", "1.4 | 1.25 | 0.6 | 0.0 | 0.0 | 1.986 | 2.73", "3.5 | 3.07 | 4.0 | 0.0 | 0.1 | 1.993 | 2.7", "7.0 | 5.96 | 15.8 | -0.2 | 0.4 | 2.004 | 2.56", "10.5 | 8.59 | 34.8 | -0.3 | 0.9 | 2.016 | 2.42", "14.0 | 10.9 | 60.4 | -0.7 | 1.4 | 2.028 | 2.28", "17.5 | 12.6 | 91.2 | -1.2 | 2.1 | 2.038 | 2.15", "21.0 | 13.9 | 126.2 | -1.8 | 2.7 | 2.05 | 2.03", "24.5 | 14.6 | 163.7 | -2.6 | 3.3 | 2.06 | 1.93", "26.3 | 14.7 | 183.2 | -3.0 | 3.5 | 2.064 | 1.88", "28.0 | 14.6 | 202.1 | -3.5 | 3.8 | 2.067 | 1.84", "29.8 | 14.4 | 221.0 | -4.1 | 4.0 | 2.071 | 1.81", "31.5 | 13.9 | 239.4 | -4.7 | 4.1 | 2.074 | 1.78"]}, "path_PBEsol_strain_percent_and_stress_GPa": "0.0 0.0; 1.4 1.14; 3.5 2.85; 7.0 5.56; 10.5 8.01; 14.0 10.1; 17.5 11.8; 21.0 12.9; 24.5 13.4; 28.0 13.3; 31.5 12.4", "path_RPBE_strain_percent_and_stress_GPa": "0.0 0.0; 1.4 1.12; 3.5 2.79; 7.0 5.45; 10.5 7.87; 14.0 9.96; 17.5 11.7; 21.0 12.9; 24.5 13.6; 28.0 13.7; 31.5 13.2", "at_the_highest_stress_r2SCAN": {"space_group": "P1 (1)", "stresses_xx_yy_zz_yz_xz_xy_GPa_tension_positive": [-0.01, -0.01, 0.0, 0.0, 14.7, 0.0], "bonds_in_the_cell_with_their_lengths_unstrained_and_here_ang": ["2 Ga–N: 1.93 to 2.01", "1 Ga–N: 1.98 to 2.06", "1 Ga–N: 1.98 to 2.05", "2 Ga–N: 1.97 to 2.03", "2 Ga–N: 1.97 to 2.02", "1 Sc–N: 2.08 to 2.12", "1 Sc–N: 2.08 to 2.11", "8 more sets", "1 Ga–N: 1.95 to 1.93", "2 Ga–N: 1.97 to 1.92", "1 Ga–N: 1.98 to 1.92"], "structure": {"cell_ang": [[0.003, 5.121, 0.0], [-3.9, -0.001, 2.91], [1.478, -0.003, 5.821]], "atoms_ang": ["Ga 0.430 2.553 1.980", "N -1.978 2.045 3.788", "N 0.275 4.503 2.094", "Ga 1.034 -0.016 3.853", "Ga -0.319 2.557 4.905", "N 1.106 1.927 3.779", "N -0.354 4.485 5.033", "Ga -1.256 -0.014 0.939", "Ga -2.660 2.559 1.928", "N -1.166 1.929 0.892", "N -2.799 4.490 1.934", "Sc -1.990 -0.084 3.799"]}}, "gaps_there_on_HSE06's_mesh_eV": {"HSE06": 2.67, "r2SCAN": 1.88}, "run_times": ["r²SCAN relaxation of the crystal, in VASP, 2 runs (4 atoms): 58 to 266 s each on 16 vCPUs (AMD EPYC).", "r²SCAN relaxations of the crystal with its guest, in VASP, 2 runs (12 atoms): 942 to 1,467 s each on 32 vCPUs (AMD EPYC, Intel Xeon).", "r²SCAN relaxation of the crystal, in VASP, 2 runs (12 atoms): 1,878 to 2,966 s each on 32 vCPUs (Intel Xeon).", "r²SCAN relaxations along the path, in VASP, 9 runs (12 atoms): 1,211 to 2,060 s each on 32 vCPUs (AMD EPYC).", "r²SCAN relaxations along the path, in VASP, 4 runs (4 atoms): 1,296 to 1,504 s each on 16 vCPUs (AMD EPYC).", "r²SCAN phonons and stiffness of the unstrained crystal, in VASP (32 atoms): 2,977 s on 32 vCPUs (AMD EPYC).", "r²SCAN phonons and stiffness of the strained crystal, in VASP (32 atoms): 3,511 s on 32 vCPUs (Intel Xeon).", "HSE06 single point at the peak, in VASP (12 atoms): 1,639 s on 32 vCPUs (AMD EPYC).", "r²SCAN single point at the peak, in VASP (12 atoms): 57 s on 32 vCPUs (AMD EPYC).", "PBEsol relaxation of the crystal, in VASP (12 atoms): 156 s on 32 vCPUs (AMD EPYC).", "PBEsol relaxations along the path, in VASP, 3 runs (12 atoms): 1,350 to 1,509 s each on 32 vCPUs (AMD EPYC, Intel Xeon).", "PBEsol relaxation of the crystal, in VASP (4 atoms): 36 s on 16 vCPUs (AMD EPYC).", "PBEsol relaxations along the path, in VASP (4 atoms): 691 s on 16 vCPUs (AMD EPYC).", "RPBE relaxation of the crystal, in VASP (12 atoms): 199 s on 32 vCPUs (Intel Xeon).", "RPBE relaxations along the path, in VASP, 3 runs (12 atoms): 1,214 to 1,675 s each on 32 vCPUs (AMD EPYC).", "RPBE relaxation of the crystal, in VASP (4 atoms): 41 s on 16 vCPUs (AMD EPYC).", "RPBE relaxations along the path, in VASP (4 atoms): 788 s on 16 vCPUs (AMD EPYC)."]}